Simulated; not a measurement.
{"formula": "Sr2C3", "space_group": "Fdd2", "property": "Bader charges", "method": {"name": "r²SCAN, with Bader's analysis of the density", "program": "our DFT code", "known_error": "In our tests on over 100 crystals, our DFT code's and VASP's mean charges of an element differed by 0.01 e in the median, and by about 0.3 e at most, in perchlorates, where our DFT code's match a calculation with all the electrons."}, "notes": ["Sites are numbered by element in the order of the structure's list, and are given only where an element's atoms differ by 0.05 e or more.", "A Bader charge is not an oxidation state: in a salt it's usually smaller, and in an alloy it also counts how the atoms share the space.", "Our own script averages the atoms' charges, and gives any maximum of the density on a bond between two like atoms of a non-metal or metalloid to those atoms.", "The remaining notes are on the crystal's structure and ground state.", "The gap in r²SCAN is typically 20 to 30% too narrow, by our tests."], "values": {"mean_charges_e": {"Sr": 1.44, "C": -0.96}, "charges_of_unlike_sites_e": {"C1": -1.18, "C2": -0.85}, "mean_basin_volumes_Å3": {"Sr": 19.7, "C": 18.3}}, "structure": {"cell": {"a": 10.447, "b": 17.592, "c": 4.109}, "sites": [["Sr", "16b", 0.1092, 0.1886, 0], ["C", "8a", 0, 0, 0.2448], ["C", "16b", 0.1037, 0.0438, 0.2431]], "relaxed_in": "r²SCAN", "starting_structure": "a guess, made by putting other elements into another crystal's structure, and relaxing or resizing it with learned potentials"}, "ground_state": {"method": "r²SCAN", "program": "our DFT code", "energy_above_hull_meV_per_atom": 22, "magnetic_order": "none"}, "notes_on_the_results": {"notes": ["The remaining notes are on the crystal's structure and ground state.", "The crystal lies 22 meV per atom above another structure of this formula, one from our own calculations in space group C2/m."]}, "run_times": {"this_property": ["Our DFT code, r²SCAN single point with Bader charges (10 atoms, 225 k-points): 20 s on 4 vCPUs (AMD EPYC)."]}}